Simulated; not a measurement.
{"series": "Adsorption of SiMe3Cl on bare HfO₂, beyond DFT", "what_changes": "its form and face", "about": "These values are gathered from the members' own records, and the series may have further members that aren't given here. A pair of members is compared in the methods that have both. The methods disagree on it if two put it in opposite orders, each by more than any stated margin, and it's otherwise too close to tell if one is within that margin. Signs are counted likewise. A percentage is null where the mean size is within the margin. Agreement between methods doesn't show that they're right.", "quantities": [{"quantity": "adsorption energy, in eV", "methods_and_checks": ["Plane-wave PAW DFT, with one adsorbate in a periodic slab's cell. A learned potential proposed the poses, r²SCAN+rVV10 relaxed the best, and the other functionals took its lowest structure, which they relaxed again on metals and left as it was elsewhere, so another form may be lower in them. Each value is for the lowest structure found in which the adsorbate stays whole, counted from the clean slab and the free adsorbate, and is negative for binding. A member that reacted in every start, or in effect in its lowest structure, is missing. Reactions weren't searched for and no barrier was calculated, so a member with no remark on a lower product may be only metastable too. Members can also differ in their cell, as each one's coverage shows, and unlike surfaces in their slab's thickness and in how fully they're ended. The methods beyond DFT are single points on r²SCAN+rVV10's structures. The RPA takes the whole slab and PBEsol's orbitals, and rSE adds renormalised single excitations. A CCSD(T)-corrected value is RPA+rSE's on the slab, or failing that r²SCAN+rVV10's, plus CCSD(T)'s difference from it on a capped cluster."], "members": [{"member": "bare monoclinic HfO₂(-111)", "note": "0.8 per nm²; Cl bonded to the surface's Hf at 2.95 Å; the search also met a lower product of a reaction, at -2.52 eV in r²SCAN+rVV10; in r²SCAN+rVV10 its class is unchecked against measurements; in RPA+rSE its class is unchecked against measurements", "RPA+rSE": -0.87, "RPA": -0.65, "r²SCAN+rVV10": -0.87, "rev-vdW-DF2": -0.68, "RPBE-D3": -0.63, "HSE06-D3": -1.0, "ωB97M-V": -0.92}, {"member": "bare monoclinic HfO₂(001)", "note": "0.9 per nm²; Cl bonded to the surface's Hf at 2.62 Å, with 1 Hf–O bond of the slab opened; counted from a metastable form of the clean slab; the search also met a lower product of a reaction, at -3.11 eV in r²SCAN+rVV10; in r²SCAN+rVV10 its class is unchecked against measurements; in RPA+rSE its class is unchecked against measurements", "RPA+rSE": -1.34, "RPA": -1.25, "r²SCAN+rVV10": -1.39, "rev-vdW-DF2": -1.12, "RPBE-D3": -0.99, "HSE06-D3": -1.56, "ωB97M-V": -1.38}], "agreement": {"margin": 0.05, "all methods": {"on_each_member's_sign": {"agree": 2, "disagree": 0}, "on_each_pair's_order": {"agree": 1, "disagree": 0}}, "RPA against RPA+rSE": {"on_each_member's_sign": {"agree": 2, "disagree": 0}, "on_each_pair's_order": {"agree": 1, "disagree": 0}, "mean_difference": 0.155, "mean_absolute_difference_as_percent_of_the_mean_size": 14.0, "mean_absolute_difference_in_changes_between_members_as_percent_of_their_mean_size": 27.7}, "r²SCAN+rVV10 against RPA+rSE": {"on_each_member's_sign": {"agree": 2, "disagree": 0}, "on_each_pair's_order": {"agree": 1, "disagree": 0}, "mean_difference": -0.025, "mean_absolute_difference_as_percent_of_the_mean_size": 2.3, "mean_absolute_difference_in_changes_between_members_as_percent_of_their_mean_size": 10.6}, "rev-vdW-DF2 against RPA+rSE": {"on_each_member's_sign": {"agree": 2, "disagree": 0}, "on_each_pair's_order": {"agree": 1, "disagree": 0}, "mean_difference": 0.205, "mean_absolute_difference_as_percent_of_the_mean_size": 18.6, "mean_absolute_difference_in_changes_between_members_as_percent_of_their_mean_size": 6.4}, "RPBE-D3 against RPA+rSE": {"on_each_member's_sign": {"agree": 2, "disagree": 0}, "on_each_pair's_order": {"agree": 1, "disagree": 0}, "mean_difference": 0.295, "mean_absolute_difference_as_percent_of_the_mean_size": 26.7, "mean_absolute_difference_in_changes_between_members_as_percent_of_their_mean_size": 23.4}, "HSE06-D3 against RPA+rSE": {"on_each_member's_sign": {"agree": 2, "disagree": 0}, "on_each_pair's_order": {"agree": 1, "disagree": 0}, "mean_difference": -0.175, "mean_absolute_difference_as_percent_of_the_mean_size": 15.8, "mean_absolute_difference_in_changes_between_members_as_percent_of_their_mean_size": 19.1}, "ωB97M-V against RPA+rSE": {"on_each_member's_sign": {"agree": 2, "disagree": 0}, "on_each_pair's_order": {"agree": 1, "disagree": 0}, "mean_difference": -0.045, "mean_absolute_difference_as_percent_of_the_mean_size": 4.1, "mean_absolute_difference_in_changes_between_members_as_percent_of_their_mean_size": 2.1}}}]}